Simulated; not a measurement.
{"material": "Fd-3m ZnCr₂O₄(100) on Fm-3m GeTe(100)", "family": "junctions of semiconductors and insulators", "design": {"substrate": "GeTe Fm-3m", "film": "ZnCr2O4", "fit": 1}, "method": "One abrupt interface between two stoichiometric slabs in vacuum, at 0 K, with the film strained to the substrate. Indices are on the axes of each space group's standard setting. Each crystal was relaxed beforehand in r²SCAN+rVV10 in VASP. The learned potential PET-MAD ranked its faces and endings, and with D3 chose the arrangement, and but for magnetic metals and some other magnets set the film's thinning and inner displacements and each slab's far face, which DFT holds as they are. r²SCAN+rVV10 in our DFT code (PAW, 480 eV, dipole correction) relaxed up to 6 Å on each side of the interface, and the same atoms of each slab alone, for up to three pairs of endings. The values are those of the pair with the highest work of separation less the cost of its two cuts, which is the potential's less what the bare slabs gain in DFT. Band edges are those of the unstrained bulk crystals in HSE06, plus any spin–orbit shift from r²SCAN in VASP, lined up by the atoms' potentials in each slab's middle, and followed to the interface along any field there.", "check_against_measurements": {"summary": "The valence offsets were compared with published measurements on 103 pairs, whatever face was measured, and the conduction offsets on 40, many of them derived from measured gaps. They were 0.91 and 0.93 eV off (root mean square). Half of the valence offsets were within 0.38 eV, but 19 missed by over 1 eV, and the worst by 3.9 eV. Sorted afterwards, those with a face that is said to be made neutral by a partly filled plane, or with a warning of a field, did no better than predicting no change, and those with a gap of over 6 eV were about 1.2 eV off. The work and the dipole are unchecked. About a fifth of the library was added after this comparison: most of its magnets, ordered alloys and semimetals, every crystal of over 24 atoms, and those with Pr, Nd or a noble gas.", "properties": {"valence offset": {"bar": "missed, with a mean error in a change of 0.92 eV, against a bar of 0.35 and 1.76 for predicting no change", "least_change_taken_as_resolved": "0.95 eV"}, "conduction offset": {"bar": "missed, with a mean error in a change of 0.70 eV, against a bar of 0.35 and 1.42 for predicting no change", "least_change_taken_as_resolved": "0.95 eV"}}}, "known_limit": "Our DFT code often warns that a k-mesh, which is shifted off Γ, lacks the crystal's symmetry. For 107 bulk crystals with that warning, the HSE06 gaps were within 0.1 eV of VASP's. Its effect on the slabs is untested.", "warnings": ["Spin–orbit coupling may close or invert GeTe's gap, which these edges don't allow for, so they may be out by a few tenths of an eV.", "HSE06 can miss a magnet's gap by over 1 eV. It makes those of iron(III)'s and chromium(III)'s oxides too wide, and those of manganese(II)'s compounds too narrow.", "Nothing tests how far the two crystals would react in time, or whether this interface could be grown. Other faces, endings or oxygen contents can give very different values."], "caution": "Some of these results are doubtful; see the notes after them.", "substrate": {"formula": "GeTe", "space_group": "Fm-3m", "lattice_lengths_A": [5.945, 5.945, 5.945], "face": "(100)", "cells_in_the_ending": 1, "outer_planes_before_relaxing": "GeTe, GeTe at 3.0 Å", "on_the_relaxed_bare_face": "each element's outermost atom lies at a depth of 0.0 Å for Te and 0.2 Å for Ge", "hse06_gap_eV": 0.28, "r2scan_rvv10_gap_without_spin_orbit_coupling_eV": 0.12, "spin_orbit_coupling_included": true, "bare_ionisation_energy_eV": 4.33, "bare_electron_affinity_eV": 4.04}, "film": {"formula": "ZnCr2O4", "space_group": "Fd-3m", "lattice_lengths_A": [8.343, 8.343, 8.243], "face": "(100)", "cells_in_the_ending": 1, "outer_planes_before_relaxing": "CrO₂, Zn at 1.1 Å, Cr₂O₄ at 2.2 Å (the cut goes through a plane of Cr₂O₄, and leaves it partly filled, with CrO₂)", "on_the_relaxed_bare_face": "each element's outermost atom lies at a depth of 0.0 Å for O, 0.4 Å for Cr and 1.1 Å for Zn", "space_group_note": "The group is that without the spins. The cell was relaxed in a magnetic order of lower symmetry.", "note": "The lattice lengths are the unstrained crystal's, and the bare levels the strained film's.", "hse06_gap_eV": 4.26, "r2scan_rvv10_gap_without_spin_orbit_coupling_eV": 2.34, "spin_orbit_coupling_included": false, "bare_ionisation_energy_eV": 7.94, "bare_electron_affinity_eV": 3.68}, "fit": "1 cell of ZnCr₂O₄(100) on 2 of GeTe(100), with [01-1] along [001], in 35.3 Å² and 95 atoms; the film is strained by +2.0% and +0.8% in the plane and −1.7% along its normal", "values": {"valence_offset_eV": -2.26, "conduction_offset_eV": 1.72, "work_of_separation_J_per_m2": 1.49, "shortest_distance_across_A": 1.82, "interface_dipole_eV": 1.35, "alignment": "straddling (type I), with the lower conduction edge in GeTe and the higher valence edge in GeTe"}, "standard_errors": {"valence_offset_eV": 0.1, "conduction_offset_eV": 0.1, "interface_dipole_eV": 0.1}, "definitions": {"valence_offset_eV": "The film's valence edge less the substrate's.", "conduction_offset_eV": "The film's conduction edge less the substrate's.", "work_of_separation_J_per_m2": "The energy to part the interface into two relaxed slabs, with the film still strained.", "shortest_distance_across_A": "The shortest distance between an atom of the substrate and one of the film.", "interface_dipole_eV": "How far joining raises the film's levels against the substrate's, from where a common vacuum level puts them.", "standard_errors": "Rough allowances for tied endings, a field in a slab, charge in r²SCAN's bands or a semimetal's gap on the k-mesh. They aren't statistical, and leave out the method's own error."}, "search": ["the learned potential PET-MAD, with D3's dispersion, relaxed 32 placings of 2 pairs of endings, and has a work of separation of 1.04 J/m² for this one", "GeTe ends, before relaxing and in one cell of its face, in GeTe, GeTe at 3.0 Å", "ZnCr₂O₄ ends, before relaxing and in one cell of its face, in CrO₂, Zn at 1.1 Å, Cr₂O₄ at 2.2 Å (the cut goes through a plane of Cr₂O₄, and leaves it partly filled, with CrO₂)", "the potential has no spin, and was given Ga in place of Cr"], "other_endings": ["in the same DFT with ZnCr₂O₄ ending in another arrangement of the same planes, which ranks 0.15 J/m² behind: valence offset −2.36 eV, conduction offset +1.61 eV, dipole +0.93 eV and work of separation 1.45 J/m², with a bare ionisation energy of 7.62 eV for ZnCr₂O₄ and O–Ge nearest across (its joined cell's furthest atom, of Ge, moved 0.51 Å; less sure, for next to no gap in the joined cell and states deep in a bare slab's gap)"], "bonding": "shortest distance across 1.82 Å (O–Ge, the film's atom first); contacts within 1.17 times their covalent radii and 0.7 Å of both atoms' shortest: O–Ge 5.7 per nm² at 1.82–1.84 Å, Cr–Te 5.7 per nm² at 2.77–2.90 Å", "magnetism": ["bulk ZnCr₂O₄ is antiferromagnetic, with 2.8 µB on Cr, which came lowest from 2 collinear starts in VASP's r²SCAN before it was relaxed, by 16 meV for each magnetic atom; longer and non-collinear orders weren't tried, and the real crystal's may differ", "in our DFT code's spheres, which differ from VASP's, its magnetic atoms nearest the interface have 2.8 µB on Cr, against 1.8 µB on Cr at the bare face; inside the slab they have 2.4 µB on Cr", "ZnCr₂O₄'s cells are counted as magnetic ones, and its slab's moments needn't cancel", "ZnCr₂O₄'s edges leave out spin–orbit coupling", "with spins started as in the bulk, the joined cell has −0.7 µB, and its parts −0.1"], "moments_of_the_structures_atoms_bohr_magnetons": [-0.0, 0.0, 0.0, 0.0, -0.0, 0.0, -0.0, 0.0, 0.0, 0.0, -0.0, 0.0, -0.0, 0.01, 0.01, 0.04, -0.0, 0.0, 0.0, 0.0, 0.0, 0.0, -0.0, 0.0, 0.0, 0.0, -0.0, 0.0, -0.01, 0.01, 0.01, 0.05, -0.06, -0.08, 2.01, -0.0, 0.02, -0.01, 2.38, -2.33, -0.01, 0.01, 0.0, 0.01, -0.01, 2.4, -2.39, -0.01, 0.01, 0.0, -0.02, 0.01, 2.4, -2.4, -0.02, 0.02, -0.0, -0.01, 0.01, 2.4, -2.4, -0.01, 0.01, 0.0, -0.02, 0.02, 2.4, -2.4, -0.02, 0.02, 0.0, -0.01, 0.01, 2.4, -2.39, -0.01, 0.01, -0.0, -0.01, 0.01, 2.37, -2.4, -0.01, -0.01, -0.0, -0.01, 0.01, 2.29, -2.36, 0.0, 0.0, -0.01, -2.76, -0.01, -0.02], "structure": {"cell_A": [[4.204, 4.204, 0.0], [-4.204, 4.204, 0.0], [0.0, 0.0, 56.0]], "symbols": "Ge Te Ge Te Ge Te Ge Te Ge Te Ge Te Ge Te Ge Te Ge Te Ge Te Ge Te Ge Te Ge Te Ge Te Ge Te Ge Te O O Cr Zn O O Cr Cr O O Zn O O Cr Cr O O Zn O O Cr Cr O O Zn O O Cr Cr O O Zn O O Cr Cr O O Zn O O Cr Cr O O Zn O O Cr Cr O O Zn O O Cr Cr O O Zn Cr O O", "substrate_atoms": 32, "positions_from_the_learned_potential_A": [[2.1, 2.27, 7.25], [0.0, 8.29, 7.08], [-0.0, 0.09, 9.91], [-2.1, 6.2, 10.03], [2.1, 2.1, 13.05], [0.0, 0.0, 13.05], [0.0, 0.0, 16.03], [2.1, 2.1, 16.03], [2.1, 2.1, 19.0], [0.0, 0.0, 19.0], [0.0, 0.0, 21.97], [2.1, 2.1, 21.97], [2.13, 2.28, 25.05], [4.15, 4.2, 24.91], [0.13, 0.31, 28.2], [2.0, 2.28, 27.87], [-2.1, 2.27, 7.25], [0.0, 4.08, 7.08], [-0.0, 4.3, 9.91], [2.1, 6.2, 10.03], [2.1, 6.31, 13.05], [0.0, 4.2, 13.05], [-0.0, 4.2, 16.03], [2.1, 6.31, 16.03], [2.1, 6.31, 19.0], [-0.0, 4.2, 19.0], [-0.0, 4.2, 21.97], [2.1, 6.31, 21.97], [-1.91, 2.15, 24.79], [-0.05, 4.16, 24.91], [-0.51, 4.36, 28.3], [1.59, 6.22, 28.3], [-0.8, 5.21, 48.92], [-3.57, 3.98, 48.91], [0.08, 6.62, 48.55], [-2.31, 4.85, 47.86], [2.71, 3.98, 46.76], [0.95, 5.88, 46.83], [0.8, 3.89, 46.62], [-1.28, 1.67, 46.58], [-1.16, 3.66, 46.59], [0.7, 1.87, 46.66], [-0.28, 7.05, 45.66], [-1.17, 1.83, 44.65], [0.7, 3.74, 44.68], [0.83, 1.74, 44.64], [-1.29, 3.83, 44.63], [-1.39, 5.84, 44.56], [-3.28, 3.95, 44.56], [1.86, 4.88, 43.57], [-1.37, 3.96, 42.66], [0.9, 1.62, 42.66], [-3.39, 3.84, 42.58], [-1.29, 5.94, 42.58], [3.0, 3.72, 42.5], [0.73, 6.07, 42.5], [-0.24, 2.79, 41.56], [-1.18, 6.03, 40.6], [-3.5, 3.75, 40.61], [0.82, 5.94, 40.53], [2.92, 3.84, 40.53], [-1.4, 1.65, 40.45], [0.92, 3.93, 40.45], [-2.34, 4.89, 39.5], [2.84, 3.96, 38.56], [0.9, 5.82, 38.56], [0.82, 3.84, 38.48], [-1.29, 1.74, 38.48], [-1.2, 3.72, 38.4], [0.73, 1.86, 38.4], [-0.24, 6.99, 37.45], [-1.18, 1.83, 36.5], [0.71, 3.75, 36.5], [0.82, 1.74, 36.43], [-1.29, 3.84, 36.43], [-1.4, 5.85, 36.35], [-3.28, 3.93, 36.35], [1.87, 4.89, 35.47], [-1.39, 3.95, 34.42], [0.92, 1.63, 34.41], [-3.37, 3.83, 34.4], [-1.3, 5.95, 34.41], [3.04, 3.75, 34.32], [0.7, 6.04, 34.32], [-0.16, 2.87, 33.35], [-1.18, 6.08, 32.32], [-3.52, 3.66, 32.37], [0.79, 5.86, 32.42], [2.92, 3.87, 32.41], [-1.42, 1.7, 32.13], [1.05, 4.0, 32.24], [-2.35, 4.88, 31.22], [-1.02, 2.2, 30.34], [-0.88, 4.04, 30.21], [0.26, 0.9, 30.08]], "relaxed_positions_A": [[2.1, 2.27, 7.25], [0.0, 8.29, 7.08], [-0.0, 0.09, 9.91], [-2.1, 6.2, 10.03], [2.1, 2.1, 13.05], [0.0, 0.0, 13.05], [0.0, 0.0, 16.03], [2.1, 2.1, 16.03], [2.1, 2.1, 19.0], [0.0, 0.0, 19.0], [0.0, 0.0, 21.97], [2.1, 2.1, 21.97], [1.69, 2.12, 24.94], [4.07, 4.21, 24.83], [-0.62, -0.31, 28.2], [1.51, 2.01, 28.14], [-2.1, 2.27, 7.25], [0.0, 4.08, 7.08], [-0.0, 4.3, 9.91], [2.1, 6.2, 10.03], [2.1, 6.31, 13.05], [0.0, 4.2, 13.05], [0.0, 4.2, 16.03], [2.1, 6.31, 16.03], [2.1, 6.31, 19.0], [0.0, 4.2, 19.0], [0.0, 4.2, 21.97], [2.1, 6.31, 21.97], [-2.48, 2.09, 25.07], [-0.14, 4.2, 24.81], [-0.67, 4.19, 28.09], [1.57, 6.16, 28.01], [-0.42, 5.3, 48.52], [-3.19, 4.08, 48.51], [0.46, 6.72, 48.15], [-1.93, 4.95, 47.46], [3.09, 4.08, 46.36], [1.33, 5.98, 46.42], [1.18, 3.99, 46.21], [-0.91, 1.76, 46.17], [-0.78, 3.76, 46.18], [1.08, 1.97, 46.25], [0.1, 7.15, 45.25], [-0.79, 1.93, 44.25], [1.08, 3.84, 44.27], [1.21, 1.84, 44.23], [-0.91, 3.93, 44.22], [-1.01, 5.94, 44.16], [-2.9, 4.05, 44.15], [2.24, 4.98, 43.16], [-0.99, 4.06, 42.25], [1.28, 1.72, 42.25], [-3.01, 3.94, 42.17], [-0.91, 6.04, 42.17], [3.38, 3.82, 42.09], [1.11, 6.16, 42.09], [0.14, 2.89, 41.15], [-0.8, 6.13, 40.2], [-3.12, 3.85, 40.2], [1.2, 6.04, 40.12], [3.3, 3.94, 40.12], [-1.02, 1.75, 40.04], [1.3, 4.03, 40.04], [-1.96, 4.99, 39.09], [3.22, 4.06, 38.15], [1.28, 5.92, 38.15], [1.19, 3.94, 38.07], [-0.91, 1.84, 38.07], [-0.82, 3.82, 37.99], [1.11, 1.96, 37.99], [0.14, 7.09, 37.05], [-0.8, 1.93, 36.1], [1.09, 3.85, 36.1], [1.2, 1.84, 36.02], [-0.91, 3.94, 36.02], [-1.02, 5.95, 35.94], [-2.9, 4.03, 35.94], [2.26, 4.97, 34.97], [-1.0, 4.06, 34.05], [1.3, 1.73, 34.05], [-3.0, 3.94, 33.96], [-0.92, 6.05, 33.96], [3.41, 3.82, 33.9], [1.1, 6.15, 33.89], [0.2, 2.95, 32.93], [-0.79, 6.16, 31.98], [-3.08, 3.82, 32.02], [1.21, 5.97, 31.98], [3.31, 3.96, 31.9], [-1.02, 1.77, 31.9], [1.38, 4.09, 31.94], [-1.95, 4.97, 30.95], [-0.53, 2.01, 30.01], [-0.71, 3.96, 29.91], [-0.59, 0.04, 29.99]], "largest_force_eV_per_A": 0.068}, "notes_on_the_results": {"warnings": ["The slab of ZnCr₂O₄ carries a field, by which its levels are put 0.67 eV higher at the interface than in its middle. The values are less sure for that.", "Alone, the slab of ZnCr₂O₄ has states deep in its gap, as a face that isn't fully reconstructed does. Its bare levels, the dipole and the work may therefore be far from a real surface's, and so may the line-up where the crystals hardly bond.", "The joined cell has next to no gap in r²SCAN, so the offsets depend on how the states there are filled.", "The joined cell has rearranged, moving an atom of O in ZnCr₂O₄ by 2.6 Å, and another search could end elsewhere."]}, "run_times": ["structure search with the learned potential PET-MAD and D3 (95 atoms): 183 s on 16 vCPUs (AMD EPYC).", "r²SCAN+rVV10 potentials and edges of a bulk crystal in our DFT code, 2 runs (2 to 14 atoms): 3 to 23 s each on 16 vCPUs (AMD EPYC).", "HSE06 band edges of a bulk crystal in our DFT code, 2 runs (2 to 14 atoms): 5 to 87 s each on 16 vCPUs (AMD EPYC).", "r²SCAN+rVV10 relaxation of a slab in our DFT code, 8 runs (32 to 95 atoms): 94 to 3,811 s each on 16 vCPUs (Intel Xeon).", "r²SCAN+rVV10 single point of a slab in our DFT code, 5 runs (32 to 95 atoms): 22 to 610 s each on 16 vCPUs (AMD EPYC, Intel Xeon)."]}